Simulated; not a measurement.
{"material": "Fd-3m Ti₂C(110) on Fm-3m RbI(110)", "family": "metals on semiconductors and insulators", "design": {"substrate": "RbI", "film": "Ti2C", "fit": 1}, "method": "One abrupt interface between two stoichiometric slabs in vacuum, at 0 K, with the film strained to the substrate. Indices are on the axes of each space group's standard setting. Each crystal was relaxed beforehand in r²SCAN+rVV10 in VASP. The learned potential PET-MAD ranked its faces and endings, and with D3 chose the arrangement, and but for magnetic metals and some other magnets set the film's thinning and inner displacements and each slab's far face, which DFT holds as they are. r²SCAN+rVV10 in our DFT code (PAW, 480 eV, dipole correction) relaxed up to 6 Å on each side of the interface, and the same atoms of each slab alone, for up to three pairs of endings. The values are those of the pair with the highest work of separation less the cost of its two cuts, which is the potential's less what the bare slabs gain in DFT. That pair's bare film is then compared, by its shape, with a table, made once beforehand, of the substrates that this library's calculations relaxed for the same cut of its face. Here the most like of them lies clearly above the lowest in a cell that tiles this one, of those with no more paired anions. So the film is also started from that lowest slab, strained to fit, and relaxed and run in the same way as the search's. It ends 0.06 J/m² lower, so the work of separation, the film's bare levels and the dipole are that film's. Band edges are those of the unstrained bulk crystals in HSE06, plus any spin–orbit shift, lined up by the atoms' potentials in each slab's middle, and followed to the interface along any field there. The spin–orbit shifts of RbI are from r²SCAN in VASP.", "check_against_measurements": {"summary": "The barriers were compared with published measurements on 249 pairs, whatever face was measured and with a pair's two barriers related by its measured gap, and were 0.45 eV off for electrons and 0.53 for holes (root mean square), with the largest misses on wide gaps. Their differences between two substrates under one metal beat predicting none, though for electrons only narrowly without the gaps of over 5 eV, but those between two metals on one substrate didn't: they were 0.44 eV off against 0.38, though 70% of those measured at 0.2 eV or more had the right sign. The works were compared with those of 62 pairs, mostly from liquid drops on ceramics or glass and then raised by 28% (the median by which the solid metals' calculated surface energies exceed their liquids' measured surface tensions), and were 0.76 J/m² too high on average, most of all on nitrides, SiC and diamond, and their differences were worse than predicting none (1.04 against 0.54 J/m²). The dipole is unchecked. Where two metals' barriers were calculated to differ by 0.65 eV or more, the measured difference was typically a third of that, so a ranking of metals is the calculation's, and may not hold in real contacts. The 25 electron barriers that were calculated at 0.6 eV or less, with 1.5 eV or more for holes, were 0.5 eV too low on average. About a fifth of the library was added after this comparison: most of its magnets, ordered alloys and semimetals, every crystal of over 24 atoms, and those with Pr, Nd or a noble gas. Eleven electron barriers with those metals, seven of them Cr's, were then 0.77 eV off, or 0.43 without Cr on BN, which was 2.2 eV too low. Three more were stopped unfinished.", "properties": {"electron barrier": {"bar": "missed, with an error in a change of substrate of 0.63 eV, against a bar of 0.40 and 1.31 for predicting no change", "least_change_taken_as_resolved": "0.65 eV"}, "hole barrier": {"bar": "missed, with an error in a change of substrate of 0.80 eV, against a bar of 0.40 and 1.71 for predicting no change", "least_change_taken_as_resolved": "0.8 eV"}}, "failed": {"a barrier's change between two metals on one substrate": "an error of 0.44 eV, against a bar of 0.40 and 0.38 for predicting no change", "work of separation": "an error in a change of 1.04 J/m², against a bar of 0.45 and 0.54 for predicting no change"}}, "known_limit": "Against measurements of liquid metals on crystals with a gap, this method's works of separation did worse than predicting no change. They are those of ideal, clean faces, and can be many times the measured ones, above all on diamond, SiC and nitrides. Our DFT code often warns that a k-mesh, which is shifted off Γ, lacks the crystal's symmetry. For 107 bulk crystals with that warning, the HSE06 gaps were within 0.1 eV of VASP's. Its effect on the slabs is untested.", "warnings": ["Nothing tests how far the two crystals would react in time, or whether this interface could be grown. Other faces, endings or oxygen contents can give very different values."], "caution": "Some of these results are doubtful; see the notes after them.", "substrate": {"formula": "RbI", "space_group": "Fm-3m", "lattice_lengths_A": [7.315, 7.315, 7.315], "face": "(110)", "cells_in_the_ending": 1, "outer_planes_before_relaxing": "RbI, RbI at 2.6 Å", "on_the_relaxed_bare_face": "each element's outermost atom lies at a depth of 0.0 Å for I and 0.1 Å for Rb", "hse06_gap_eV": 4.61, "r2scan_rvv10_gap_without_spin_orbit_coupling_eV": 4.42, "spin_orbit_coupling_included": true, "bare_ionisation_energy_eV": 5.93, "bare_electron_affinity_eV": 1.32}, "film": {"formula": "Ti2C", "space_group": "Fd-3m", "lattice_lengths_A": [8.612, 8.612, 8.612], "face": "(110)", "cells_in_the_ending": 1, "outer_planes_before_relaxing": "Ti₂C, Ti₄C₂ at 1.5 Å, Ti₄C₂ at 3.0 Å (the cut goes through a plane of Ti₄C₂, and leaves it partly filled, with Ti₂C)", "on_the_relaxed_bare_face": "each element's outermost atom lies at a depth of 0.0 Å for Ti and 1.3 Å for C", "note": "The lattice lengths are the unstrained crystal's, and the bare levels the strained film's.", "bare_work_function_eV": 3.61}, "fit": "2 cells of Ti₂C(110) on 3 of RbI(110), with [001] along [1-1-2], in 113.5 Å² and 138 atoms; the film is strained by +4.0% and +4.0% in the plane and −2.0% along its normal", "values": {"electron_barrier_eV": 0.64, "hole_barrier_eV": 3.96, "work_of_separation_J_per_m2": 0.64, "shortest_distance_across_A": 2.81, "interface_dipole_eV": 1.65}, "standard_errors": {"electron_barrier_eV": 0.17, "hole_barrier_eV": 0.17, "work_of_separation_J_per_m2": 0.02, "shortest_distance_across_A": 0.03, "interface_dipole_eV": 0.05}, "definitions": {"electron_barrier_eV": "The substrate's conduction edge less the Fermi level.", "hole_barrier_eV": "The Fermi level less the substrate's valence edge.", "work_of_separation_J_per_m2": "The energy to part the interface into two relaxed slabs, with the film still strained.", "shortest_distance_across_A": "The shortest distance between an atom of the substrate and one of the film.", "interface_dipole_eV": "How far joining raises the film's levels against the substrate's, from where a common vacuum level puts them.", "standard_errors": "Rough allowances for tied endings or joined cells, a field in a slab, charge in r²SCAN's bands or a semimetal's gap on the k-mesh. They aren't statistical, and leave out the method's own error."}, "search": ["the learned potential PET-MAD, with D3's dispersion, relaxed 30 placings of 3 pairs of endings, and has a work of separation of 0.76 J/m² for this one, against its own bare slabs", "RbI ends, before relaxing and in one cell of its face, in RbI, RbI at 2.6 Å", "Ti₂C ends, before relaxing and in one cell of its face, in Ti₂C, Ti₄C₂ at 1.5 Å, Ti₄C₂ at 3.0 Å (the cut goes through a plane of Ti₄C₂, and leaves it partly filled, with Ti₂C)"], "other_endings": ["with Ti₂C ending in Ti₂C₂, Ti₄C₂ at 1.5 Å, Ti₄C₂ at 3.0 Å (the cut goes through a plane of Ti₄C₂, and leaves it partly filled, with Ti₂C₂), the search's own cells rank 0.00 J/m² behind in the same DFT, and that pair was taken no further", "with Ti₂C ending in Ti₂, Ti₄C₂ at 1.5 Å, Ti₄C₂ at 3.0 Å (the cut goes through a plane of Ti₄C₂, and leaves it partly filled, with Ti₂), the search's own cells rank 0.04 J/m² behind in the same DFT, and that pair was taken no further", "another pair of endings ties with the first, in this ranking or in the potential's alone, so its values could have come first"], "bonding": "shortest distance across 2.81 Å (Ti–I, the film's atom first); contacts within 1.17 times their covalent radii and 0.7 Å of both atoms' shortest: Ti–I 6.2 per nm² at 2.81–3.28 Å, C–Rb 1.8 per nm² at 2.87–2.91 Å", "structure": {"cell_A": [[5.173, 7.315, 0.0], [-10.345, 7.315, 0.0], [0.0, 0.0, 43.2]], "symbols": "Rb I Rb I Rb I Rb I Rb I Rb I Rb I Rb I Rb I Rb I Rb I Rb I Rb I Rb I Rb I Rb I Rb I Rb I Rb I Rb I Rb I C Ti Ti Ti Ti Ti Ti C C Ti Ti C C Ti Ti Ti Ti Ti Ti C C Ti Ti C C Ti Ti Ti Ti Ti Ti C C Ti Ti C C Ti Ti Ti Ti Ti Ti C C Ti Ti C C Ti Ti Ti Ti Ti Ti C C Ti Ti C C Ti Ti Ti Ti Ti Ti C C Ti Ti C C Ti Ti Ti Ti Ti Ti C C Ti Ti C C Ti Ti Ti Ti Ti Ti C C Ti Ti C", "substrate_atoms": 42, "positions_from_the_learned_potential_A": [[-5.17, 7.32, 6.92], [-5.17, 10.98, 6.85], [-2.58, 10.98, 9.37], [-2.59, 7.32, 9.36], [-5.17, 7.32, 11.99], [-0.0, 10.97, 11.99], [-2.59, 10.97, 14.58], [-2.59, 7.32, 14.58], [-5.17, 7.32, 17.17], [-5.17, 10.97, 17.17], [-2.54, 10.97, 19.54], [-2.9, 7.19, 19.76], [-5.15, 6.99, 22.87], [-4.43, 10.99, 22.48], [-10.34, 7.32, 6.92], [0.0, 3.66, 6.85], [-7.76, 10.98, 9.37], [-7.76, 7.32, 9.36], [0.0, 0.0, 11.99], [-5.17, 10.97, 11.99], [2.59, 3.66, 14.58], [-7.76, 7.32, 14.58], [0.0, 0.0, 17.17], [0.0, 3.66, 17.17], [-7.44, 10.97, 19.76], [-7.57, 7.33, 19.9], [0.42, 0.98, 22.31], [1.31, 4.53, 23.94], [0.0, 7.32, 6.92], [-5.17, 3.66, 6.85], [-2.58, 3.66, 9.37], [2.58, 7.32, 9.36], [0.0, 7.32, 11.99], [-0.0, 3.66, 11.99], [-2.59, 3.66, 14.58], [2.59, 7.32, 14.58], [0.0, 7.32, 17.17], [-0.0, 10.97, 17.17], [-2.79, 3.52, 19.64], [2.75, 7.25, 20.12], [-0.35, 6.59, 21.86], [-0.34, 10.01, 22.26], [-1.26, 6.74, 36.35], [0.15, 3.25, 36.19], [-2.37, 5.17, 36.27], [0.25, 0.76, 34.89], [2.83, 4.06, 35.0], [-2.22, 2.5, 34.9], [0.02, 6.04, 35.0], [-1.08, 4.25, 34.86], [1.51, 2.42, 34.87], [-2.34, 5.2, 33.44], [0.15, 3.25, 33.42], [-1.11, 1.46, 33.5], [-6.26, 10.64, 33.5], [-5.02, 12.41, 33.41], [2.82, 7.02, 33.44], [0.18, 6.21, 32.0], [-2.38, 2.25, 32.0], [2.92, 4.26, 32.01], [0.05, 0.53, 32.0], [4.07, 6.06, 32.0], [1.49, 7.88, 32.0], [2.82, 7.04, 30.57], [-5.03, 12.39, 30.57], [-6.28, 10.63, 30.51], [-1.1, 1.49, 30.51], [0.14, 3.25, 30.45], [-7.52, 8.87, 30.45], [0.16, 0.72, 29.02], [2.8, 4.08, 29.02], [-2.26, 2.42, 29.02], [0.03, 6.03, 29.0], [-1.11, 4.23, 29.02], [1.49, 2.39, 29.03], [-7.52, 8.86, 27.59], [0.15, 3.26, 27.63], [-1.1, 1.49, 27.52], [-6.26, 10.59, 27.55], [-5.01, 12.4, 27.56], [2.8, 7.02, 27.56], [0.17, 6.27, 26.07], [-2.34, 2.23, 26.03], [2.99, 4.29, 26.16], [0.01, 0.52, 26.04], [4.06, 6.05, 26.11], [1.49, 7.89, 26.08], [2.81, 7.01, 24.74], [-4.99, 12.39, 24.85], [-1.23, 1.28, 24.65], [-6.43, 10.39, 36.35], [-5.02, 6.91, 36.19], [-7.54, 8.83, 36.27], [-4.93, 4.41, 34.89], [-2.34, 7.71, 35.0], [-7.4, 6.16, 34.9], [-5.15, 9.7, 35.0], [-6.25, 7.9, 34.86], [-3.67, 6.08, 34.87], [-7.52, 8.86, 33.44], [-5.02, 6.91, 33.42], [-6.29, 5.12, 33.5], [-1.09, 6.98, 33.5], [0.15, 8.75, 33.41], [-2.35, 10.68, 33.44], [-5.0, 9.86, 32.0], [-7.55, 5.91, 32.0], [-2.25, 7.92, 32.01], [-5.13, 4.19, 32.0], [-1.1, 9.72, 32.0], [-3.68, 11.54, 32.0], [-2.35, 10.7, 30.57], [0.14, 8.73, 30.57], [-1.1, 6.97, 30.51], [-6.28, 5.14, 30.51], [-5.03, 6.91, 30.45], [-2.35, 5.21, 30.45], [-5.0, 4.38, 29.02], [-2.38, 7.75, 29.01], [-7.43, 6.09, 29.03], [-5.12, 9.67, 29.04], [-6.28, 7.89, 29.03], [-3.68, 6.06, 29.02], [-2.36, 5.21, 27.57], [-5.02, 6.93, 27.61], [-6.28, 5.17, 27.55], [-1.12, 6.96, 27.51], [0.14, 8.75, 27.53], [-2.33, 10.7, 27.52], [-4.9, 9.85, 26.2], [-7.55, 5.95, 26.06], [-2.24, 8.01, 26.11], [-5.13, 4.3, 26.06], [-1.09, 9.79, 26.06], [-3.63, 11.54, 26.09], [-2.27, 10.8, 24.64], [0.19, 8.86, 24.8], [-6.37, 5.1, 24.72]], "relaxed_positions_A": [[-5.17, 7.32, 6.92], [-5.17, 10.98, 6.85], [-2.58, 10.98, 9.37], [-2.59, 7.32, 9.36], [-5.17, 7.32, 11.99], [0.0, 10.97, 11.99], [-2.59, 10.97, 14.58], [-2.59, 7.32, 14.58], [-5.17, 7.32, 17.17], [-5.17, 10.97, 17.17], [-2.52, 10.99, 19.63], [-2.84, 7.19, 19.64], [-5.11, 7.06, 23.06], [-4.54, 10.91, 22.45], [-10.34, 7.32, 6.92], [0.0, 3.66, 6.85], [-7.76, 10.98, 9.37], [-7.76, 7.32, 9.36], [0.0, 0.0, 11.99], [-5.17, 10.97, 11.99], [2.59, 3.66, 14.58], [-7.76, 7.32, 14.58], [0.0, 0.0, 17.17], [0.0, 3.66, 17.17], [-7.39, 11.03, 19.99], [-7.62, 7.37, 19.75], [0.58, 1.06, 22.41], [1.45, 4.56, 23.78], [0.0, 7.32, 6.92], [-5.17, 3.66, 6.85], [-2.58, 3.66, 9.37], [2.58, 7.32, 9.36], [0.0, 7.32, 11.99], [0.0, 3.66, 11.99], [-2.59, 3.66, 14.58], [2.59, 7.32, 14.58], [0.0, 7.32, 17.17], [0.0, 10.97, 17.17], [-2.77, 3.51, 19.77], [2.64, 7.25, 19.85], [-0.52, 6.6, 22.01], [-0.24, 10.04, 22.2], [-1.24, 6.74, 36.36], [0.17, 3.26, 36.2], [-2.35, 5.17, 36.27], [0.26, 0.76, 34.9], [2.85, 4.06, 35.01], [-2.21, 2.5, 34.9], [0.03, 6.05, 35.01], [-1.06, 4.25, 34.87], [1.52, 2.42, 34.87], [-2.33, 5.21, 33.45], [0.17, 3.25, 33.43], [-1.1, 1.46, 33.51], [-6.24, 10.65, 33.51], [-5.0, 12.41, 33.42], [2.84, 7.03, 33.45], [0.19, 6.21, 32.01], [-2.36, 2.25, 32.01], [2.94, 4.26, 32.01], [0.06, 0.54, 32.01], [4.09, 6.06, 32.01], [1.5, 7.89, 32.01], [2.84, 7.04, 30.58], [-5.01, 12.39, 30.58], [-6.26, 10.63, 30.52], [-1.09, 1.49, 30.52], [0.16, 3.25, 30.46], [-7.51, 8.87, 30.46], [0.18, 0.73, 29.01], [2.81, 4.08, 29.03], [-2.23, 2.43, 29.02], [0.05, 6.04, 29.01], [-1.09, 4.23, 29.03], [1.5, 2.4, 29.03], [-7.49, 8.86, 27.61], [0.16, 3.26, 27.61], [-1.08, 1.5, 27.51], [-6.25, 10.6, 27.54], [-5.01, 12.4, 27.54], [2.81, 7.02, 27.54], [0.16, 6.29, 26.02], [-2.31, 2.23, 26.01], [3.0, 4.24, 26.11], [0.01, 0.52, 26.03], [4.06, 6.05, 26.1], [1.51, 7.91, 26.08], [2.8, 7.0, 24.75], [-5.0, 12.38, 24.81], [-1.23, 1.26, 24.63], [-6.42, 10.4, 36.36], [-5.0, 6.91, 36.2], [-7.52, 8.83, 36.27], [-4.91, 4.42, 34.9], [-2.32, 7.72, 35.01], [-7.38, 6.16, 34.9], [-5.14, 9.71, 35.01], [-6.24, 7.91, 34.87], [-3.65, 6.08, 34.87], [-7.5, 8.86, 33.45], [-5.0, 6.91, 33.43], [-6.27, 5.12, 33.51], [-1.07, 6.99, 33.51], [0.17, 8.75, 33.42], [-2.34, 10.68, 33.45], [-4.98, 9.87, 32.01], [-7.54, 5.91, 32.01], [-2.23, 7.92, 32.01], [-5.11, 4.19, 32.01], [-1.09, 9.72, 32.01], [-3.67, 11.54, 32.01], [-2.33, 10.7, 30.58], [0.16, 8.74, 30.58], [-1.09, 6.98, 30.52], [-6.26, 5.15, 30.52], [-5.01, 6.91, 30.46], [-2.33, 5.21, 30.46], [-5.0, 4.39, 29.02], [-2.36, 7.75, 29.02], [-7.41, 6.09, 29.03], [-5.1, 9.68, 29.04], [-6.26, 7.89, 29.05], [-3.68, 6.07, 29.03], [-2.34, 5.22, 27.6], [-5.02, 6.92, 27.6], [-6.27, 5.17, 27.53], [-1.1, 6.98, 27.5], [0.16, 8.76, 27.51], [-2.34, 10.69, 27.51], [-4.95, 9.86, 26.14], [-7.55, 5.92, 26.05], [-2.2, 7.97, 26.07], [-5.16, 4.28, 26.04], [-1.08, 9.78, 26.06], [-3.66, 11.54, 26.08], [-2.32, 10.73, 24.64], [0.2, 8.86, 24.76], [-6.42, 5.04, 24.69]], "largest_force_eV_per_A": 0.076}, "notes_on_the_results": {"warnings": ["The joined cell has rearranged, moving an atom of I in RbI by 2.2 Å, and another search could end elsewhere.", "Alone, the slab of Ti₂C has rearranged, moving an atom of C by 3.1 Å. Its bare levels are that slab's, and the work is measured against it.", "The joined cell is the search's own, and wasn't started again from the lower bare film, so it may not be the lowest. A lower one would have a higher work, and could have another line-up and dipole.", "The comparison with measurements had each search's own bare slabs and joined cell, so it doesn't test a work that is found this way."]}, "run_times": ["structure search with the learned potential PET-MAD and D3 (138 atoms): 265 s on 16 vCPUs (AMD EPYC).", "r²SCAN+rVV10 potentials and edges of a bulk crystal in our DFT code (2 atoms): 3 s on 16 vCPUs (AMD EPYC).", "HSE06 band edges of a bulk crystal in our DFT code (2 atoms): 5 s on 16 vCPUs (AMD EPYC).", "r²SCAN+rVV10 relaxation of a slab in our DFT code, 7 runs (42 to 138 atoms): 34 to 1,499 s each on 16 vCPUs (Intel Xeon).", "r²SCAN+rVV10 single point of a slab in our DFT code, 3 runs (138 atoms): 257 to 452 s each on 60 vCPUs (AMD EPYC, Intel Xeon).", "r²SCAN+rVV10 single point of a slab in our DFT code, 4 runs (42 to 96 atoms): 67 to 328 s each on 16 vCPUs (Intel Xeon).", "r²SCAN+rVV10 relaxation of the film that starts from the table's slab in our DFT code (96 atoms): 331 s on 16 vCPUs (Intel Xeon).", "r²SCAN+rVV10 single point of the film that starts from the table's slab in our DFT code (96 atoms): 229 s on 16 vCPUs (Intel Xeon).", "HSE06 band edges of RbI, at listed points and over the zone, in our DFT code (2 atoms): 14 s on 16 vCPUs (AMD EPYC)."]}